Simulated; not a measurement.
{"property": "nucleation of a metal on a surface: a small cluster, flat against heaped", "metal": "Ru", "atoms": 6, "substrate": "Ru(0001)", "series": ["Ru clusters on Ru(0001), by the number of atoms", "Clusters of 6 atoms on Ru(0001), by the metal", "Clusters of 6 Ru atoms, by the substrate"], "slab": "The slab was cut from the bulk crystal, and its lowest 32 atoms are held. Its cell has 64 atoms.", "method": "Plane-wave PAW DFT, with a dipole correction, a 3×3 k-mesh and 0.15 eV of Gaussian smearing, from which the energies are extrapolated to none. r²SCAN+rVV10 (cutoff 450 eV) chose the structures. RPBE (420 eV) and PBEsol (420 eV) relaxed those again wherever they give a value, with no wider search. Each of these has its own lattice constant, with r²SCAN+rVV10's c/a. In the DFT code each final energy had a search for lower electronic states with collinear spins, which doesn't try every magnetic order. There is no spin–orbit, zero-point or thermal term, and no vibrations were calculated. The free atom is in each method's lowest state, which needn't be the real atom's.", "search": "The learned potentials PET-MAD-S v1.6.0 and PET-OMat-S v1.0.0 (with D3) relaxed 200 random, grown and altered starts, and any that split or came within 4.3 Å of its periodic image was dropped. r²SCAN+rVV10 at 450 eV on a 2×2 k-mesh shifted off Γ began to relax 18 of their low structures, and went on with 3, of which 2 had the full settings. A potential also chose some of the relaxations' steps, but every structure here ends on DFT's own forces (at most 0.06 eV/Å, or 0.08 in the other relaxed methods).", "definitions": "A cluster is heaped if an atom sits on top of others, or stands over 1.2 Å above one and clearly further from the slab, so an upright one counts. Any other is called flat, and can be tilted, puckered or even three-dimensional. Either may be a saddle. One under which a bond of the slab has parted counts apart, as reacted. Reactions, alloying and defects weren't searched for. But for their difference, the energies are of the lower of flat and heaped, and a positive binding is a gain.", "known_errors": "This method missed our own marks against measurements. In r²SCAN+rVV10, dimers' binding on metals had a median error of 47% (0.09 eV; always guessing the measured median gives 34%), too strong in 6 of 14, with the right sign in 10 of 11 changes over 0.1 eV. Lone atoms' binding, nearly all on metals, had a median error of 26% (0.53 eV; always guessing the measured median gives 15%), too strong in 21 of 26, with the right sign in 48 of 62 changes over 0.1 eV. Whether the flat cluster of six is the lower gave the observed wetting in 50 of 59 pairs, and wrongly said 'wets' in 9 and 'does not wet' in 0, while guessing that metals alone are wetted gets 50. No nitride, silica or passivated face was among these. A search of twice the effort from another seed, on 25 random pairs of this sort, ended over 0.1 eV lower for 8 of 129 structures and as much higher for 1 (by at most 1.2 eV, or 11% of that one's binding against free atoms). It found 6 forms that the first hadn't, and missed 3. With a denser mesh (and a metal one layer thicker) or a wider sheet, the binding per atom of 12 clusters of four against free atoms moved by at most 0.09 eV (2%). Heaped less flat moved by at most 0.11 eV (10% of its mean size), but for one case whose new search missed the lowest heap, by 2.0 eV.", "doubts": ["Some of these results are doubtful; see the notes after them."], "energies_eV": {"heaped less flat, for the whole cluster (positive if flat is lower)": {"r²SCAN+rVV10": 1.64, "RPBE": 1.33, "PBEsol": 1.58}, "binding per atom, against lone adatoms": {"r²SCAN+rVV10": 0.58, "RPBE": 0.48, "PBEsol": 0.65}, "binding of the last atom, against a lone adatom": {"r²SCAN+rVV10": 1.02, "RPBE": 0.82, "PBEsol": 1.04}, "energy per atom over the bulk metal": {"r²SCAN+rVV10": 0.83, "RPBE": 0.71, "PBEsol": 0.87}, "binding per atom, against free atoms": {"r²SCAN+rVV10": 5.84, "RPBE": 5.27, "PBEsol": 6.89}, "binding against two clusters, of 4 and 2 atoms": {"r²SCAN+rVV10": 1.73, "RPBE": 1.4, "PBEsol": 1.72}, "binding against two clusters, of 3 and 3 atoms": {"r²SCAN+rVV10": 1.47, "RPBE": 1.09, "PBEsol": 1.44}}, "agreement_on_the_sign": {"heaped less flat, for the whole cluster (positive if flat is lower)": "all 3 methods agree", "binding per atom, against lone adatoms": "all 3 methods agree"}, "structures_in_r²SCAN+rVV10": {"surface_cell_ang": [[10.79, 0.0], [5.39, 9.34]], "flat": {"shape": "planar", "raised_atoms": 0, "distances_between_neighbours_ang": [2.56, 2.56, 2.56, 2.58, 2.58, 2.58, 2.58, 2.58, 2.58], "each_atom's_nearest_in_the_slab_ang": ["Ru 2.48, Ru 2.48, Ru 2.63", "Ru 2.50, Ru 2.53, Ru 2.54", "Ru 2.50, Ru 2.53, Ru 2.54", "Ru 2.48, Ru 2.48, Ru 2.63", "Ru 2.50, Ru 2.53, Ru 2.53", "Ru 2.48, Ru 2.48, Ru 2.63"], "heights_over_the_clean_slab's_highest_atom_but_H_ang": [2.02, 2.03, 2.03, 2.02, 2.03, 2.02], "largest_move_of_a_slab_atom_but_H_ang": 0.1, "bader_charge_e": -0.16, "atoms'_Hirshfeld_moments_muB": [1.1, 0.0, 0.0, 1.1, 0.0, 1.1], "moment_of_the_cell_muB": 3.9, "work_function_eV": 4.36, "binding_within_the_cluster_lifted_off_and_frozen_eV": 15.21, "binding_of_that_frozen_cluster_to_the_slab_eV": 19.82, "distance_to_its_periodic_image_ang": 5.6, "atoms_from_its_middle_ang": ["Ru -2.58 -1.49 -0.01", "Ru -1.28 0.74 0.01", "Ru 0.00 -1.48 0.01", "Ru 2.58 -1.49 -0.01", "Ru 1.28 0.74 0.01", "Ru 0.00 2.98 -0.01"], "nearest_slab_atoms_ang": ["Ru -1.33 -2.40 -1.94", "Ru 1.41 2.35 -1.94", "Ru -2.74 0.04 -1.94", "Ru 2.74 0.04 -1.94", "Ru 1.33 -2.40 -1.94", "Ru -1.41 2.35 -1.94", "Ru 0.00 0.00 -2.01", "Ru -4.09 -2.36 -1.98", "Ru 4.09 -2.36 -1.98", "Ru 0.00 4.72 -1.98"]}, "heaped": {"shape": "three-dimensional", "raised_atoms": 1, "distances_between_neighbours_ang": [2.37, 2.38, 2.38, 2.46, 2.47, 2.48, 2.48, 2.83, 3.04, 3.04, 3.18, 3.19], "each_atom's_nearest_in_the_slab_ang": ["Ru 2.47, Ru 2.52, Ru 2.53", "Ru 2.45, Ru 2.45, Ru 2.67", "Ru 2.52, Ru 2.55, Ru 2.78", "Ru 2.47, Ru 2.52, Ru 2.53", "Ru 3.45", "Ru 2.52, Ru 2.55, Ru 2.78"], "heights_over_the_clean_slab's_highest_atom_but_H_ang": [2.0, 1.97, 2.1, 2.0, 3.57, 2.1], "largest_move_of_a_slab_atom_but_H_ang": 0.13, "bader_charge_e": 0.03, "atoms'_Hirshfeld_moments_muB": [0.4, 0.0, -1.1, -0.2, 0.6, 1.0], "moment_of_the_cell_muB": 0.4, "work_function_eV": 4.2, "binding_within_the_cluster_lifted_off_and_frozen_eV": 16.99, "binding_of_that_frozen_cluster_to_the_slab_eV": 16.4, "distance_to_its_periodic_image_ang": 6.0, "atoms_from_its_middle_ang": ["Ru -0.51 -1.93 -0.29", "Ru 1.25 0.72 -0.32", "Ru -0.47 2.50 -0.19", "Ru -1.93 0.52 -0.29", "Ru -0.27 -0.15 1.28", "Ru 1.93 -1.66 -0.19"], "nearest_slab_atoms_ang": ["Ru 0.93 2.14 -2.28", "Ru 2.32 -0.27 -2.29", "Ru -3.21 -0.31 -2.24", "Ru -1.87 -2.63 -2.23", "Ru -1.85 2.10 -2.26", "Ru 0.90 -2.65 -2.26", "Ru -0.43 -0.25 -2.17", "Ru -0.47 4.39 -2.23", "Ru 3.57 -2.61 -2.23", "Ru 3.55 2.05 -2.28"]}}, "lone_adatom": {"binding_against_the_free_atom_eV": {"r²SCAN+rVV10": 5.26, "RPBE": 4.78, "PBEsol": 6.24}, "in_r²SCAN+rVV10": {"each_atom's_nearest_in_the_slab_ang": ["Ru 2.38, Ru 2.38, Ru 2.38"], "heights_over_the_clean_slab's_highest_atom_but_H_ang": [1.73], "largest_move_of_a_slab_atom_but_H_ang": 0.15, "bader_charge_e": -0.03, "atoms'_Hirshfeld_moments_muB": [1.1], "moment_of_the_cell_muB": 2.0, "work_function_eV": 4.71}}, "free_atom's_unpaired_electrons": {"r²SCAN+rVV10": 4.0, "RPBE": 4.0, "PBEsol": 4.0}, "bulk_metal_cohesive_energy_eV": {"r²SCAN+rVV10": 6.67, "RPBE": 5.98, "PBEsol": 7.77}, "clean_slab_in_r²SCAN+rVV10": {"work_function_eV": 5.15}, "other_runs": "Those of the lone adatom, the clean slab and the other references are in this pair's record of two atoms, and each smaller cluster's in its own.", "notes_on_the_results": {"doubts": ["With 4 Ru a learned potential gave a lower structure that came too near its periodic image, such as an endless chain, so a larger cell may hold a lower and longer shape."]}, "run_times": ["search for a cluster's structures on the learned potential PET-MAD-S v1.6.0 (70 atoms): 327 s on 8 vCPUs (AMD EPYC).", "search for a cluster's structures on the learned potential PET-OMat-S v1.0.0 (70 atoms): 270 s on 8 vCPUs (AMD EPYC).", "r²SCAN+rVV10 points of a first look at a cluster (first steps chosen on PET-MAD-S v1.6.0, corrected to them), in the DFT code, 12 runs (70 atoms): 214 to 1,423 s each on 8 vCPUs (AMD EPYC).", "r²SCAN+rVV10 points of a first look at a cluster (first steps chosen on PET-OMat-S v1.0.0, corrected to them), in the DFT code, 6 runs (70 atoms): 189 to 877 s each on 8 vCPUs (AMD EPYC).", "r²SCAN+rVV10 points that relax a cluster (first steps chosen on PET-MAD-S v1.6.0, corrected to them), in the DFT code (70 atoms): 133 s on 8 vCPUs (AMD EPYC).", "r²SCAN+rVV10 points that relax a cluster (first steps chosen on PET-OMat-S v1.0.0, corrected to them), in the DFT code (70 atoms): 708 s on 8 vCPUs (AMD EPYC).", "r²SCAN+rVV10 points that relax a cluster, with the search for lower states (first steps chosen on PET-MAD-S v1.6.0, corrected to them), in the DFT code, 2 runs (70 atoms): 1,212 to 3,689 s each on 16 vCPUs (AMD EPYC).", "RPBE points that relax a cluster, with the search for lower states (first steps chosen on PET-MAD-S v1.6.0, corrected to them), in the DFT code, 2 runs (70 atoms): 590 to 707 s each on 16 vCPUs (AMD EPYC).", "PBEsol points that relax a cluster, with the search for lower states (first steps chosen on PET-MAD-S v1.6.0, corrected to them), in the DFT code, 2 runs (70 atoms): 398 to 634 s each on 16 vCPUs (AMD EPYC).", "r²SCAN+rVV10 single points of a cluster lifted off its slab, with the search for lower states, in the DFT code, 2 runs (6 atoms): 443 to 730 s each on 8 vCPUs (AMD EPYC)."]}